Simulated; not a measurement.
{"material": "Fm-3m HfN(100) on P2₁3 RuSi(100)", "family": "metals on semiconductors and insulators", "design": {"substrate": "RuSi", "film": "HfN", "fit": 1}, "method": "One abrupt interface between two stoichiometric slabs in vacuum, at 0 K, with the film strained to the substrate. Indices are on the axes of each space group's standard setting. Each crystal was relaxed beforehand in r²SCAN+rVV10 in VASP. The learned potential PET-MAD ranked its faces and endings, and with D3 chose the arrangement, and but for magnetic metals and some other magnets set the film's thinning and inner displacements and each slab's far face, which DFT holds as they are. r²SCAN+rVV10 in our DFT code (PAW, 480 eV, dipole correction) relaxed up to 6 Å on each side of the interface, and the same atoms of each slab alone, for up to three pairs of endings. The values are those of the pair with the highest work of separation less the cost of its two cuts, which is the potential's less what the bare slabs gain in DFT. Band edges are those of the unstrained bulk crystals in HSE06, plus any spin–orbit shift from r²SCAN in VASP, lined up by the atoms' potentials in each slab's middle, and followed to the interface along any field there.", "check_against_measurements": {"summary": "The barriers were compared with published measurements on 249 pairs, whatever face was measured and with a pair's two barriers related by its measured gap, and were 0.45 eV off for electrons and 0.53 for holes (root mean square), with the largest misses on wide gaps. Their differences between two substrates under one metal beat predicting none, though for electrons only narrowly without the gaps of over 5 eV, but those between two metals on one substrate didn't: they were 0.44 eV off against 0.38, though 70% of those measured at 0.2 eV or more had the right sign. The works were compared with those of 62 pairs, mostly from liquid drops on ceramics or glass and then raised by 28% (the median by which the solid metals' calculated surface energies exceed their liquids' measured surface tensions), and were 0.76 J/m² too high on average, most of all on nitrides, SiC and diamond, and their differences were worse than predicting none (1.04 against 0.54 J/m²). The dipole is unchecked. Where two metals' barriers were calculated to differ by 0.65 eV or more, the measured difference was typically a third of that, so a ranking of metals is the calculation's, and may not hold in real contacts. The 25 electron barriers that were calculated at 0.6 eV or less, with 1.5 eV or more for holes, were 0.5 eV too low on average. About a fifth of the library was added after this comparison: most of its magnets, ordered alloys and semimetals, every crystal of over 24 atoms, and those with Pr, Nd or a noble gas. Eleven electron barriers with those metals, seven of them Cr's, were then 0.77 eV off, or 0.43 without Cr on BN, which was 2.2 eV too low. Three more were stopped unfinished.", "properties": {"electron barrier": {"bar": "missed, with an error in a change of substrate of 0.63 eV, against a bar of 0.40 and 1.31 for predicting no change", "least_change_taken_as_resolved": "0.65 eV"}, "hole barrier": {"bar": "missed, with an error in a change of substrate of 0.80 eV, against a bar of 0.40 and 1.71 for predicting no change", "least_change_taken_as_resolved": "0.8 eV"}}, "failed": {"a barrier's change between two metals on one substrate": "an error of 0.44 eV, against a bar of 0.40 and 0.38 for predicting no change", "work of separation": "an error in a change of 1.04 J/m², against a bar of 0.45 and 0.54 for predicting no change"}}, "known_limit": "Against measurements of liquid metals on crystals with a gap, this method's works of separation did worse than predicting no change. They are those of ideal, clean faces, and can be many times the measured ones, above all on diamond, SiC and nitrides.", "warnings": ["Nothing tests how far the two crystals would react in time, or whether this interface could be grown. Other faces, endings or oxygen contents can give very different values."], "caution": "Some of these results are doubtful; see the notes after them.", "substrate": {"formula": "RuSi", "space_group": "P2_13", "lattice_lengths_A": [4.701, 4.701, 4.701], "face": "(100)", "cells_in_the_ending": 1, "outer_planes_before_relaxing": "RuSi, RuSi at 1.1 Å, RuSi at 2.4 Å", "on_the_relaxed_bare_face": "each element's outermost atom lies at a depth of 0.0 Å for Ru and 0.0 Å for Si", "hse06_gap_eV": 0.7, "r2scan_rvv10_gap_without_spin_orbit_coupling_eV": 0.3, "spin_orbit_coupling_included": true, "bare_ionisation_energy_eV": 4.97, "bare_electron_affinity_eV": 4.27}, "film": {"formula": "HfN", "space_group": "Fm-3m", "lattice_lengths_A": [4.514, 4.514, 4.514], "face": "(100)", "cells_in_the_ending": 1, "outer_planes_before_relaxing": "HfN, HfN at 2.3 Å", "on_the_relaxed_bare_face": "each element's outermost atom lies at a depth of 0.0 Å for N and 0.2 Å for Hf", "note": "The lattice lengths are the unstrained crystal's, and the bare levels the strained film's.", "bare_work_function_eV": 2.21}, "fit": "2 cells of HfN(100) on 1 of RuSi(100), with [010] along [010], in 22.1 Å² and 64 atoms; the film is strained by +4.1% and +4.1% in the plane and −1.2% along its normal", "values": {"electron_barrier_eV": 0.42, "hole_barrier_eV": 0.27, "work_of_separation_J_per_m2": 3.7, "shortest_distance_across_A": 2.11, "interface_dipole_eV": -2.48}, "standard_errors": {"electron_barrier_eV": 0.2, "hole_barrier_eV": 0.2, "interface_dipole_eV": 0.2}, "definitions": {"electron_barrier_eV": "The substrate's conduction edge less the Fermi level.", "hole_barrier_eV": "The Fermi level less the substrate's valence edge.", "work_of_separation_J_per_m2": "The energy to part the interface into two relaxed slabs, with the film still strained.", "shortest_distance_across_A": "The shortest distance between an atom of the substrate and one of the film.", "interface_dipole_eV": "How far joining raises the film's levels against the substrate's, from where a common vacuum level puts them.", "standard_errors": "Rough allowances for tied endings, a field in a slab, charge in r²SCAN's bands or a semimetal's gap on the k-mesh. They aren't statistical, and leave out the method's own error."}, "search": ["the learned potential PET-MAD, with D3's dispersion, relaxed 32 placings, and has a work of separation of 3.65 J/m² for this one", "RuSi ends, before relaxing and in one cell of its face, in RuSi, RuSi at 1.1 Å, RuSi at 2.4 Å", "HfN ends, before relaxing and in one cell of its face, in HfN, HfN at 2.3 Å"], "other_endings": [], "bonding": "shortest distance across 2.11 Å (N–Ru, the film's atom first); contacts within 1.17 times their covalent radii and 0.7 Å of both atoms' shortest: N–Ru 4.5 per nm² at 2.11 Å, Hf–Si 9.0 per nm² at 2.73–2.91 Å, Hf–Ru 4.5 per nm² at 3.31 Å", "structure": {"cell_A": [[4.701, 0.0, 0.0], [0.0, 4.701, 0.0], [0.0, 0.0, 50.4]], "symbols": "Ru Si Si Ru Ru Si Si Ru Ru Si Si Ru Ru Si Si Ru Ru Si Si Ru Ru Si Si Ru Ru Si Si Ru Ru Si Si Ru Ru Si Si Ru Ru Si Si Ru Hf N Hf N Hf N Hf N Hf N Hf N Hf N Hf N Hf N Hf N Hf N Hf N", "substrate_atoms": 40, "positions_from_the_learned_potential_A": [[0.49, 2.01, 7.55], [2.88, 2.8, 7.59], [0.42, 4.34, 8.28], [2.85, 0.48, 8.44], [1.84, 2.91, 9.77], [4.28, 1.94, 9.78], [1.95, 0.43, 10.65], [4.15, 4.15, 10.79], [0.55, 1.79, 12.01], [2.77, 2.77, 12.16], [0.41, 4.29, 12.98], [2.92, 0.56, 13.13], [1.79, 2.92, 14.35], [4.29, 1.94, 14.51], [1.94, 0.41, 15.33], [4.14, 4.14, 15.48], [0.56, 1.79, 16.7], [2.76, 2.76, 16.86], [0.41, 4.29, 17.68], [2.92, 0.56, 17.83], [1.79, 2.92, 19.06], [4.29, 1.94, 19.21], [1.94, 0.41, 20.03], [4.14, 4.14, 20.18], [0.56, 1.79, 21.41], [2.76, 2.76, 21.56], [0.41, 4.29, 22.38], [2.92, 0.56, 22.54], [1.79, 2.92, 23.76], [4.29, 1.94, 23.91], [1.93, 0.42, 24.72], [4.14, 4.14, 24.87], [0.57, 1.79, 26.1], [2.76, 2.78, 26.25], [0.39, 4.25, 27.06], [2.92, 0.57, 27.19], [1.76, 2.88, 28.47], [4.22, 1.96, 28.67], [1.66, 0.56, 29.19], [4.02, 4.3, 29.64], [3.79, 4.03, 42.68], [3.78, 1.68, 42.85], [3.78, 1.68, 40.55], [3.78, 4.03, 40.58], [3.78, 4.03, 38.33], [3.78, 1.68, 38.33], [3.78, 1.67, 36.11], [3.78, 4.02, 36.09], [3.79, 4.03, 33.87], [3.78, 1.67, 33.78], [3.72, 1.71, 31.47], [3.79, 3.98, 31.74], [1.44, 1.68, 42.68], [1.43, 4.03, 42.85], [1.43, 4.03, 40.55], [1.43, 1.68, 40.58], [1.43, 1.68, 38.33], [1.43, 4.03, 38.33], [1.43, 4.02, 36.11], [1.43, 1.67, 36.12], [1.43, 1.66, 33.89], [1.44, 4.02, 33.81], [1.45, 3.96, 31.55], [1.44, 1.73, 31.78]], "relaxed_positions_A": [[0.49, 2.01, 7.55], [2.88, 2.8, 7.59], [0.42, 4.34, 8.28], [2.85, 0.48, 8.44], [1.84, 2.91, 9.77], [4.28, 1.94, 9.78], [1.95, 0.43, 10.65], [4.15, 4.15, 10.79], [0.55, 1.79, 12.01], [2.77, 2.77, 12.16], [0.41, 4.29, 12.98], [2.92, 0.56, 13.13], [1.79, 2.92, 14.35], [4.29, 1.94, 14.51], [1.94, 0.41, 15.33], [4.14, 4.14, 15.48], [0.56, 1.79, 16.7], [2.76, 2.76, 16.86], [0.41, 4.29, 17.68], [2.92, 0.56, 17.83], [1.79, 2.92, 19.06], [4.29, 1.94, 19.21], [1.94, 0.41, 20.03], [4.14, 4.14, 20.18], [0.56, 1.79, 21.41], [2.76, 2.76, 21.56], [0.41, 4.29, 22.38], [2.92, 0.56, 22.54], [1.79, 2.92, 23.76], [4.29, 1.94, 23.91], [1.93, 0.42, 24.73], [4.13, 4.14, 24.88], [0.55, 1.78, 26.09], [2.74, 2.78, 26.27], [0.4, 4.27, 27.07], [2.9, 0.57, 27.19], [1.73, 2.86, 28.47], [4.21, 1.93, 28.7], [1.66, 0.54, 29.21], [4.02, 4.28, 29.69], [3.82, 3.99, 42.69], [3.82, 1.64, 42.86], [3.82, 1.64, 40.57], [3.82, 3.99, 40.6], [3.82, 3.99, 38.34], [3.82, 1.64, 38.34], [3.81, 1.65, 36.12], [3.82, 4.0, 36.13], [3.83, 3.99, 33.92], [3.83, 1.63, 33.81], [3.78, 1.67, 31.57], [3.84, 3.94, 31.77], [1.47, 1.64, 42.69], [1.47, 3.99, 42.86], [1.47, 3.99, 40.57], [1.47, 1.64, 40.6], [1.47, 1.64, 38.34], [1.47, 3.99, 38.34], [1.47, 3.98, 36.12], [1.46, 1.63, 36.16], [1.47, 1.64, 33.94], [1.47, 4.0, 33.83], [1.48, 3.92, 31.59], [1.5, 1.71, 31.8]], "largest_force_eV_per_A": 0.071}, "notes_on_the_results": {"warnings": ["Alone, the slab of RuSi has states deep in its gap, as a face that isn't fully reconstructed does. Its bare levels, the dipole and the work may therefore be far from a real surface's, and so may the line-up where the crystals hardly bond.", "The Fermi level has reached r²SCAN's own valence band, whose carriers hold it back, so the barriers are less sure. The edges are read just behind the relaxed atoms."]}, "run_times": ["structure search with the learned potential PET-MAD and D3 (64 atoms): 111 s on 16 vCPUs (AMD EPYC).", "r²SCAN+rVV10 potentials and edges of a bulk crystal in our DFT code (8 atoms): 6 s on 16 vCPUs (AMD EPYC).", "HSE06 band edges of a bulk crystal in our DFT code (8 atoms): 9 s on 16 vCPUs (AMD EPYC).", "r²SCAN+rVV10 relaxation of a slab in our DFT code, 3 runs (24 to 64 atoms): 39 to 230 s each on 16 vCPUs (Intel Xeon).", "r²SCAN+rVV10 single point of a slab in our DFT code, 3 runs (24 to 64 atoms): 56 to 273 s each on 16 vCPUs (Intel Xeon)."]}